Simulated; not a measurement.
{"material": "Pnnm Bi₂O₂S(110) on R-3m CaUO₄(01-12)", "family": "junctions of semiconductors and insulators", "design": {"substrate": "CaUO4", "film": "Bi2O2S", "fit": 1}, "method": "One abrupt interface between two stoichiometric slabs in vacuum, at 0 K, with the film strained to the substrate. Indices are on the axes of each space group's standard setting. Each crystal was relaxed beforehand in r²SCAN+rVV10 in VASP. The learned potential PET-MAD ranked its faces and endings, and with D3 chose the arrangement, and but for magnetic metals and some other magnets set the film's thinning and inner displacements and each slab's far face, which DFT holds as they are. r²SCAN+rVV10 in our DFT code (PAW, 480 eV, dipole correction) relaxed up to 6 Å on each side of the interface, and the same atoms of each slab alone, for up to three pairs of endings. The values are those of the pair with the highest work of separation less the cost of its two cuts, which is the potential's less what the bare slabs gain in DFT. Band edges are those of the unstrained bulk crystals in HSE06, plus any spin–orbit shift, lined up by the atoms' potentials in each slab's middle, and followed to the interface along any field there. The spin–orbit shifts of Bi₂O₂S are HSE06's own, on that build. They're how far the whole zone's edges move, against the mean potential, when the coupling is turned on. The spin–orbit shifts of CaUO₄ are from r²SCAN in VASP.", "check_against_measurements": {"summary": "The valence offsets were compared with published measurements on 103 pairs, whatever face was measured, and the conduction offsets on 40, many of them derived from measured gaps. They were 0.91 and 0.93 eV off (root mean square). Half of the valence offsets were within 0.38 eV, but 19 missed by over 1 eV, and the worst by 3.9 eV. Sorted afterwards, those with a face that is said to be made neutral by a partly filled plane, or with a warning of a field, did no better than predicting no change, and those with a gap of over 6 eV were about 1.2 eV off. The work and the dipole are unchecked. About a fifth of the library was added after this comparison: most of its magnets, ordered alloys and semimetals, every crystal of over 24 atoms, and those with Pr, Nd or a noble gas.", "properties": {"valence offset": {"bar": "missed, with a mean error in a change of 0.92 eV, against a bar of 0.35 and 1.76 for predicting no change", "least_change_taken_as_resolved": "0.95 eV"}, "conduction offset": {"bar": "missed, with a mean error in a change of 0.70 eV, against a bar of 0.35 and 1.42 for predicting no change", "least_change_taken_as_resolved": "0.95 eV"}}}, "known_limit": "Our DFT code often warns that a k-mesh, which is shifted off Γ, lacks the crystal's symmetry. For 107 bulk crystals with that warning, the HSE06 gaps were within 0.1 eV of VASP's. Its effect on the slabs is untested.", "warnings": ["Nothing tests how far the two crystals would react in time, or whether this interface could be grown. Other faces, endings or oxygen contents can give very different values."], "caution": "Some of these results are doubtful; see the notes after them.", "substrate": {"formula": "CaUO4", "space_group": "R-3m", "lattice_lengths_A": [3.857, 3.857, 17.635], "face": "(01-12)", "cells_in_the_ending": 1, "outer_planes_before_relaxing": "O₂, CaU at 0.9 Å, O₂ at 1.6 Å", "on_the_relaxed_bare_face": "each element's outermost atom lies at a depth of 0.0 Å for O, 0.9 Å for Ca and 0.9 Å for U", "hse06_gap_eV": 3.56, "r2scan_rvv10_gap_without_spin_orbit_coupling_eV": 2.54, "spin_orbit_coupling_included": true, "bare_ionisation_energy_eV": 7.52, "bare_electron_affinity_eV": 3.96}, "film": {"formula": "Bi2O2S", "space_group": "Pnnm", "lattice_lengths_A": [3.871, 11.922, 3.836], "face": "(110)", "cells_in_the_ending": 1, "outer_planes_before_relaxing": "Bi, BiO at 0.5 Å, O at 0.9 Å, S₂ at 1.6 Å", "on_the_relaxed_bare_face": "each element's outermost atom lies at a depth of 0.0 Å for Bi, 0.1 Å for O and 1.2 Å for S", "note": "The lattice lengths are the unstrained crystal's, and the bare levels the strained film's.", "hse06_gap_eV": 1.23, "r2scan_rvv10_gap_without_spin_orbit_coupling_eV": 1.17, "spin_orbit_coupling_included": true, "bare_ionisation_energy_eV": 5.11, "bare_electron_affinity_eV": 3.88}, "fit": "1 cell of Bi₂O₂S(110) on 2 of CaUO₄(01-12), with [001] along [2-1-10], in 48.5 Å² and 132 atoms; the film is strained by +0.6% and +0.3% in the plane and −0.1% along its normal", "values": {"valence_offset_eV": 2.28, "conduction_offset_eV": -0.05, "work_of_separation_J_per_m2": 0.47, "shortest_distance_across_A": 2.48, "interface_dipole_eV": -0.13, "alignment": "between types I and II, as the two conduction edges are nearly level"}, "standard_errors": {}, "definitions": {"valence_offset_eV": "The film's valence edge less the substrate's.", "conduction_offset_eV": "The film's conduction edge less the substrate's.", "work_of_separation_J_per_m2": "The energy to part the interface into two relaxed slabs, with the film still strained.", "shortest_distance_across_A": "The shortest distance between an atom of the substrate and one of the film.", "interface_dipole_eV": "How far joining raises the film's levels against the substrate's, from where a common vacuum level puts them."}, "search": ["the learned potential PET-MAD, with D3's dispersion, relaxed 32 placings, and has a work of separation of 0.58 J/m² for this one", "CaUO₄ ends, before relaxing and in one cell of its face, in O₂, CaU at 0.9 Å, O₂ at 1.6 Å", "Bi₂O₂S ends, before relaxing and in one cell of its face, in Bi, BiO at 0.5 Å, O at 0.9 Å, S₂ at 1.6 Å"], "other_endings": [], "bonding": "shortest distance across 2.48 Å (O–Ca, the film's atom first); contacts within 1.17 times their covalent radii and 0.7 Å of both atoms' shortest: O–Ca 2.1 per nm² at 2.48 Å", "structure": {"cell_A": [[3.857, 0.0, 0.0], [0.0, 12.572, 0.0], [0.0, 0.0, 53.76]], "symbols": "O O Ca U O O O O Ca U O O O O Ca U O O O O Ca U O O O O Ca U O O O O Ca U O O O O Ca U O O O O Ca U O O O O Ca U O O O O Ca U O O O O Ca U O O O O Ca U O O Bi O Bi O S S O Bi O Bi Bi O Bi O S S O Bi O Bi Bi O Bi O S S O Bi O Bi Bi O Bi O S S O Bi O Bi Bi O Bi O S S O Bi O Bi Bi O Bi O S S O Bi O Bi", "substrate_atoms": 72, "positions_from_the_learned_potential_A": [[1.94, 2.62, 6.68], [3.85, 5.2, 6.79], [1.93, 0.32, 7.56], [3.85, 3.44, 7.57], [0.0, 1.59, 8.26], [1.92, 4.39, 8.43], [3.85, 3.75, 9.85], [1.93, 0.23, 9.97], [3.86, 1.53, 10.69], [1.92, 4.67, 10.68], [1.93, 2.83, 11.39], [3.86, 5.58, 11.53], [1.93, 5.0, 12.94], [0.0, 1.44, 13.1], [1.93, 2.74, 13.8], [0.0, 5.88, 13.8], [0.0, 4.04, 14.5], [1.93, 0.47, 14.66], [0.0, 6.18, 16.07], [1.93, 2.62, 16.22], [0.0, 3.92, 16.92], [1.93, 0.78, 16.92], [1.93, 5.22, 17.62], [3.86, 1.66, 17.78], [1.93, 1.08, 19.21], [3.83, 3.82, 19.33], [1.93, 5.15, 20.05], [3.84, 1.98, 20.01], [3.85, 0.12, 20.73], [1.89, 2.94, 20.87], [3.81, 2.26, 22.25], [1.95, 5.05, 22.56], [3.81, 0.06, 23.13], [1.89, 3.17, 23.08], [1.88, 1.41, 23.85], [0.06, 3.93, 24.12], [1.94, 8.9, 6.68], [3.85, 11.49, 6.79], [1.93, 6.61, 7.56], [3.85, 9.72, 7.57], [0.0, 7.88, 8.26], [1.92, 10.68, 8.43], [3.85, 10.04, 9.85], [1.93, 6.51, 9.97], [3.86, 7.82, 10.69], [1.92, 10.96, 10.68], [1.93, 9.12, 11.39], [3.86, 11.86, 11.53], [1.93, 11.28, 12.94], [0.0, 7.72, 13.1], [1.93, 9.02, 13.8], [0.0, 12.16, 13.8], [0.0, 10.32, 14.5], [1.93, 6.76, 14.66], [0.0, 12.47, 16.07], [1.93, 8.91, 16.22], [0.0, 10.21, 16.92], [1.93, 7.06, 16.92], [1.93, 11.5, 17.62], [3.86, 7.94, 17.78], [1.93, 7.36, 19.23], [0.02, 10.08, 19.35], [1.93, 11.4, 20.02], [0.02, 8.25, 20.06], [0.01, 6.44, 20.82], [1.97, 9.17, 20.92], [0.05, 8.6, 22.39], [1.9, 11.33, 22.46], [0.08, 6.38, 23.46], [1.96, 9.5, 23.16], [1.99, 7.77, 23.98], [3.8, 10.42, 24.17], [2.12, 7.82, 47.08], [0.4, 6.46, 47.0], [0.28, 1.49, 46.77], [2.31, 0.28, 46.57], [2.39, 3.37, 45.74], [0.48, 9.54, 45.87], [2.32, 6.87, 45.15], [0.35, 5.59, 45.03], [0.38, 0.65, 44.78], [2.29, 12.06, 44.5], [2.29, 8.6, 43.61], [0.4, 7.32, 43.27], [0.38, 2.42, 43.13], [2.32, 1.11, 42.91], [2.32, 4.47, 42.17], [0.39, 10.75, 42.17], [2.32, 7.84, 41.47], [0.4, 6.59, 41.16], [0.39, 1.69, 41.03], [2.32, 0.5, 40.55], [2.33, 9.61, 40.11], [0.39, 8.43, 39.63], [0.4, 3.52, 39.5], [2.32, 2.28, 39.19], [2.32, 5.66, 38.49], [0.39, 11.95, 38.49], [2.32, 9.04, 37.79], [0.4, 7.79, 37.48], [0.39, 2.89, 37.36], [2.32, 1.7, 36.87], [2.33, 10.81, 36.43], [0.39, 9.62, 35.95], [0.4, 4.72, 35.83], [2.32, 3.48, 35.52], [2.32, 6.86, 34.81], [0.39, 0.58, 34.82], [2.32, 10.24, 34.12], [0.4, 8.99, 33.81], [0.39, 4.09, 33.68], [2.32, 2.9, 33.19], [2.33, 12.0, 32.76], [0.39, 10.82, 32.27], [0.4, 5.92, 32.15], [2.32, 4.68, 31.84], [2.33, 8.07, 31.35], [0.37, 1.83, 31.21], [2.33, 11.34, 30.44], [0.39, 10.06, 30.21], [0.39, 5.22, 30.04], [2.35, 3.95, 29.7], [2.34, 0.39, 28.79], [0.4, 11.82, 28.63], [0.38, 6.84, 28.02], [2.36, 5.53, 28.05], [2.41, 8.98, 27.52], [0.36, 2.81, 27.57], [2.36, 12.17, 26.73], [0.26, 10.88, 26.55], [0.26, 6.0, 26.03], [2.73, 4.35, 26.16]], "relaxed_positions_A": [[1.94, 2.62, 6.68], [3.85, 5.2, 6.79], [1.93, 0.32, 7.56], [3.85, 3.44, 7.57], [0.0, 1.59, 8.26], [1.92, 4.39, 8.43], [3.85, 3.75, 9.85], [1.93, 0.23, 9.97], [3.86, 1.53, 10.69], [1.92, 4.67, 10.68], [1.93, 2.83, 11.39], [3.86, 5.58, 11.53], [1.93, 5.0, 12.94], [0.0, 1.44, 13.1], [1.93, 2.74, 13.8], [0.0, 5.88, 13.8], [0.0, 4.04, 14.5], [1.93, 0.47, 14.66], [0.0, 6.18, 16.07], [1.93, 2.62, 16.22], [0.0, 3.92, 16.92], [1.93, 0.78, 16.92], [1.93, 5.22, 17.62], [3.86, 1.66, 17.78], [1.92, 1.08, 19.19], [3.84, 3.82, 19.33], [1.93, 5.14, 20.07], [3.84, 1.98, 20.02], [3.85, 0.13, 20.73], [1.9, 2.9, 20.87], [3.82, 2.26, 22.24], [1.96, 5.03, 22.56], [3.81, 0.04, 23.14], [1.9, 3.16, 23.1], [1.89, 1.39, 23.84], [0.07, 3.9, 24.08], [1.94, 8.9, 6.68], [3.85, 11.49, 6.79], [1.93, 6.61, 7.56], [3.85, 9.72, 7.57], [0.0, 7.88, 8.26], [1.92, 10.68, 8.43], [3.85, 10.04, 9.85], [1.93, 6.51, 9.97], [3.86, 7.82, 10.69], [1.92, 10.96, 10.68], [1.93, 9.12, 11.39], [3.86, 11.86, 11.53], [1.93, 11.28, 12.94], [0.0, 7.72, 13.1], [1.93, 9.02, 13.8], [0.0, 12.16, 13.8], [0.0, 10.32, 14.5], [1.93, 6.76, 14.66], [0.0, 12.47, 16.07], [1.93, 8.91, 16.22], [0.0, 10.21, 16.92], [1.93, 7.06, 16.92], [1.93, 11.5, 17.62], [3.86, 7.94, 17.78], [1.93, 7.37, 19.21], [0.02, 10.08, 19.36], [1.93, 11.39, 20.03], [0.02, 8.24, 20.07], [0.01, 6.43, 20.78], [1.96, 9.14, 20.93], [0.05, 8.58, 22.36], [1.89, 11.31, 22.46], [0.09, 6.34, 23.57], [1.96, 9.48, 23.16], [1.99, 7.75, 23.98], [3.76, 10.36, 24.11], [2.11, 7.79, 47.14], [0.39, 6.43, 47.07], [0.28, 1.46, 46.83], [2.31, 0.24, 46.64], [2.39, 3.34, 45.8], [0.48, 9.51, 45.93], [2.32, 6.83, 45.22], [0.34, 5.56, 45.1], [0.38, 0.62, 44.85], [2.29, 12.03, 44.56], [2.29, 8.56, 43.67], [0.39, 7.28, 43.33], [0.37, 2.39, 43.2], [2.31, 1.08, 42.98], [2.32, 4.43, 42.23], [0.39, 10.72, 42.23], [2.32, 7.8, 41.54], [0.39, 6.56, 41.22], [0.39, 1.66, 41.1], [2.32, 0.47, 40.61], [2.32, 9.57, 40.18], [0.39, 8.39, 39.69], [0.39, 3.48, 39.57], [2.32, 2.24, 39.26], [2.32, 5.63, 38.56], [0.39, 11.92, 38.56], [2.32, 9.0, 37.86], [0.39, 7.76, 37.55], [0.39, 2.86, 37.42], [2.32, 1.67, 36.94], [2.32, 10.77, 36.5], [0.39, 9.59, 36.01], [0.39, 4.68, 35.89], [2.32, 3.44, 35.58], [2.32, 6.83, 34.88], [0.39, 0.54, 34.88], [2.32, 10.2, 34.18], [0.39, 8.95, 33.87], [0.39, 4.06, 33.75], [2.32, 2.87, 33.26], [2.32, 11.97, 32.82], [0.39, 10.79, 32.34], [0.39, 5.88, 32.22], [2.32, 4.64, 31.9], [2.33, 8.05, 31.34], [0.36, 1.87, 31.17], [2.33, 11.32, 30.47], [0.39, 10.01, 30.28], [0.38, 5.21, 30.08], [2.35, 3.92, 29.79], [2.34, 0.35, 28.88], [0.4, 11.8, 28.65], [0.34, 6.8, 28.03], [2.32, 5.53, 28.04], [2.41, 8.98, 27.52], [0.36, 2.82, 27.51], [2.35, 12.17, 26.78], [0.28, 10.92, 26.62], [0.23, 5.96, 26.02], [2.61, 4.33, 26.23]], "largest_force_eV_per_A": 0.025}, "notes_on_the_results": {"warnings": ["The comparison with measurements had no search of the whole zone, and took every spin–orbit shift from r²SCAN, so it doesn't test how the edges of Bi₂O₂S are found here."]}, "run_times": ["structure search with the learned potential PET-MAD and D3 (132 atoms): 425 s on 16 vCPUs (AMD EPYC).", "r²SCAN+rVV10 potentials and edges of a bulk crystal in our DFT code (6 atoms): 7 s on 16 vCPUs (AMD EPYC).", "HSE06 band edges of a bulk crystal in our DFT code (6 atoms): 53 s on 16 vCPUs (AMD EPYC).", "r²SCAN+rVV10 potentials and edges of a bulk crystal in our DFT code (10 atoms): 5 s on 16 vCPUs (AMD EPYC).", "HSE06 band edges of a bulk crystal in our DFT code (10 atoms): 12 s on 16 vCPUs (AMD EPYC).", "r²SCAN+rVV10 relaxation of a slab in our DFT code, 2 runs (72 to 132 atoms): 714 to 3,592 s each on 16 vCPUs (AMD EPYC, Intel Xeon).", "r²SCAN+rVV10 single point of a slab in our DFT code, 2 runs (72 to 132 atoms): 225 to 1,113 s each on 16 vCPUs (AMD EPYC, Intel Xeon).", "r²SCAN+rVV10 relaxation of a slab in our DFT code (60 atoms): 54 s on 16 vCPUs (AMD EPYC).", "r²SCAN+rVV10 single point of a slab in our DFT code (60 atoms): 32 s on 16 vCPUs (AMD EPYC).", "HSE06 band edges of CaUO₄, at listed points and over the zone, in our DFT code (6 atoms): 17 s on 16 vCPUs (AMD EPYC).", "HSE06 band edges of Bi₂O₂S, at listed points and over the zone, in our DFT code (10 atoms): 16 s on 16 vCPUs (AMD EPYC).", "HSE06 band edges of Bi₂O₂S over the zone, without and with spin–orbit coupling, each started from r²SCAN, in our DFT code (10 atoms): 203 s on 16 vCPUs (Intel Xeon)."]}